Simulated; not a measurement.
{"material": "Im-3m Nb(110) on Cmce P(010)", "family": "metals on semiconductors and insulators", "design": {"substrate": "P", "film": "Nb", "fit": 1}, "method": "One abrupt interface between two stoichiometric slabs in vacuum, at 0 K, with the film strained to the substrate. Indices are on the axes of each space group's standard setting. Each crystal was relaxed beforehand in r²SCAN+rVV10 in VASP. The learned potential PET-MAD ranked its faces and endings, and with D3 chose the arrangement, and but for magnetic metals and some other magnets set the film's thinning and inner displacements and each slab's far face, which DFT holds as they are. r²SCAN+rVV10 in our DFT code (PAW, 480 eV, dipole correction) relaxed up to 6 Å on each side of the interface, and the same atoms of each slab alone, for up to three pairs of endings. The values are those of the pair with the highest work of separation less the cost of its two cuts, which is the potential's less what the bare slabs gain in DFT. Band edges are those of the unstrained bulk crystals in HSE06, plus any spin–orbit shift from r²SCAN in VASP, lined up by the atoms' potentials in each slab's middle, and followed to the interface along any field there.", "check_against_measurements": {"summary": "The barriers were compared with published measurements on 249 pairs, whatever face was measured and with a pair's two barriers related by its measured gap, and were 0.45 eV off for electrons and 0.53 for holes (root mean square), with the largest misses on wide gaps. Their differences between two substrates under one metal beat predicting none, though for electrons only narrowly without the gaps of over 5 eV, but those between two metals on one substrate didn't: they were 0.44 eV off against 0.38, though 70% of those measured at 0.2 eV or more had the right sign. The works were compared with those of 62 pairs, mostly from liquid drops on ceramics or glass and then raised by 28% (the median by which the solid metals' calculated surface energies exceed their liquids' measured surface tensions), and were 0.76 J/m² too high on average, most of all on nitrides, SiC and diamond, and their differences were worse than predicting none (1.04 against 0.54 J/m²). The dipole is unchecked. Where two metals' barriers were calculated to differ by 0.65 eV or more, the measured difference was typically a third of that, so a ranking of metals is the calculation's, and may not hold in real contacts. The 25 electron barriers that were calculated at 0.6 eV or less, with 1.5 eV or more for holes, were 0.5 eV too low on average. About a fifth of the library was added after this comparison: most of its magnets, ordered alloys and semimetals, every crystal of over 24 atoms, and those with Pr, Nd or a noble gas. Eleven electron barriers with those metals, seven of them Cr's, were then 0.77 eV off, or 0.43 without Cr on BN, which was 2.2 eV too low. Three more were stopped unfinished.", "properties": {"electron barrier": {"bar": "missed, with an error in a change of substrate of 0.63 eV, against a bar of 0.40 and 1.31 for predicting no change", "least_change_taken_as_resolved": "0.65 eV"}, "hole barrier": {"bar": "missed, with an error in a change of substrate of 0.80 eV, against a bar of 0.40 and 1.71 for predicting no change", "least_change_taken_as_resolved": "0.8 eV"}}, "failed": {"a barrier's change between two metals on one substrate": "an error of 0.44 eV, against a bar of 0.40 and 0.38 for predicting no change", "work of separation": "an error in a change of 1.04 J/m², against a bar of 0.45 and 0.54 for predicting no change"}}, "known_limit": "Against measurements of liquid metals on crystals with a gap, this method's works of separation did worse than predicting no change. They are those of ideal, clean faces, and can be many times the measured ones, above all on diamond, SiC and nitrides. Our DFT code often warns that a k-mesh, which is shifted off Γ, lacks the crystal's symmetry. For 107 bulk crystals with that warning, the HSE06 gaps were within 0.1 eV of VASP's. Its effect on the slabs is untested.", "warnings": ["Nothing tests how far the two crystals would react in time, or whether this interface could be grown. Other faces, endings or oxygen contents can give very different values."], "caution": "Some of these results are doubtful; see the notes after them.", "substrate": {"formula": "P", "space_group": "Cmce", "lattice_lengths_A": [3.287, 10.659, 4.484], "face": "(010)", "cells_in_the_ending": 1, "outer_planes_before_relaxing": "P₂, P₂ at 2.1 Å", "hse06_gap_eV": 0.39, "r2scan_rvv10_gap_without_spin_orbit_coupling_eV": 0.01, "spin_orbit_coupling_included": false, "bare_ionisation_energy_eV": 4.66, "bare_electron_affinity_eV": 4.27}, "film": {"formula": "Nb", "space_group": "Im-3m", "lattice_lengths_A": [3.294, 3.294, 3.294], "face": "(110)", "cells_in_the_ending": 1, "outer_planes_before_relaxing": "Nb, Nb at 2.3 Å", "note": "The lattice lengths are the unstrained crystal's, and the bare levels the strained film's.", "bare_work_function_eV": 4.73}, "fit": "2 cells of Nb(110) on 1 of P(010), with [001] along [100], in 14.7 Å² and 30 atoms; the film is strained by −0.2% and −3.8% in the plane and +3.4% along its normal", "values": {"electron_barrier_eV": -0.06, "hole_barrier_eV": 0.45, "work_of_separation_J_per_m2": 2.97, "shortest_distance_across_A": 2.42, "interface_dipole_eV": 0.52}, "standard_errors": {"electron_barrier_eV": 0.2, "hole_barrier_eV": 0.2, "interface_dipole_eV": 0.2}, "definitions": {"electron_barrier_eV": "The substrate's conduction edge less the Fermi level.", "hole_barrier_eV": "The Fermi level less the substrate's valence edge.", "work_of_separation_J_per_m2": "The energy to part the interface into two relaxed slabs, with the film still strained.", "shortest_distance_across_A": "The shortest distance between an atom of the substrate and one of the film.", "interface_dipole_eV": "How far joining raises the film's levels against the substrate's, from where a common vacuum level puts them.", "standard_errors": "Rough allowances for tied endings, a field in a slab, charge in r²SCAN's bands or a semimetal's gap on the k-mesh. They aren't statistical, and leave out the method's own error."}, "search": ["the learned potential PET-MAD, with D3's dispersion, relaxed 32 placings, and has a work of separation of 3.34 J/m² for this one", "P ends, before relaxing and in one cell of its face, in P₂, P₂ at 2.1 Å"], "other_endings": [], "bonding": "shortest distance across 2.42 Å (Nb–P, the film's atom first); contacts within 1.17 times their covalent radii and 0.7 Å of both atoms' shortest: Nb–P 54.3 per nm² at 2.42–2.99 Å", "structure": {"cell_A": [[3.287, 0.0, 0.0], [0.0, 4.484, 0.0], [0.0, 0.0, 48.0]], "symbols": "P P P P P P P P P P P P P P P P P P P P Nb Nb Nb Nb Nb Nb Nb Nb Nb Nb", "substrate_atoms": 20, "positions_from_the_learned_potential_A": [[1.64, 1.89, 6.68], [3.28, 0.44, 6.68], [1.64, 2.67, 8.77], [3.28, 4.14, 8.77], [0.0, 1.85, 11.99], [1.64, 0.39, 11.99], [0.0, 2.63, 14.1], [1.64, 4.1, 14.1], [1.64, 1.85, 17.32], [0.0, 0.39, 17.32], [1.64, 2.63, 19.43], [0.0, 4.1, 19.43], [0.0, 1.85, 22.65], [1.64, 0.39, 22.65], [0.0, 2.63, 24.76], [1.64, 4.1, 24.76], [1.66, 2.07, 27.87], [0.02, 0.55, 27.87], [1.66, 2.44, 30.05], [0.02, 0.19, 30.06], [0.01, 2.86, 41.32], [1.66, 2.86, 39.03], [0.02, 2.86, 36.62], [1.66, 2.85, 34.23], [0.02, 2.85, 31.82], [1.65, 0.62, 41.32], [0.02, 0.61, 39.03], [1.66, 0.61, 36.62], [0.02, 0.61, 34.23], [1.66, 0.62, 31.82]], "relaxed_positions_A": [[1.64, 1.89, 6.68], [3.28, 0.44, 6.68], [1.64, 2.67, 8.77], [3.28, 4.14, 8.77], [0.0, 1.85, 11.99], [1.64, 0.39, 11.99], [0.0, 2.63, 14.1], [1.64, 4.1, 14.1], [1.64, 1.85, 17.32], [0.0, 0.39, 17.32], [1.64, 2.63, 19.43], [0.0, 4.1, 19.43], [0.0, 1.85, 22.65], [1.64, 0.39, 22.65], [0.0, 2.63, 24.76], [1.64, 4.1, 24.76], [1.65, 2.13, 27.92], [0.01, 0.58, 27.93], [1.65, 2.51, 30.08], [0.01, 0.31, 30.11], [-0.0, 2.67, 41.36], [1.65, 2.67, 39.08], [0.01, 2.67, 36.66], [1.65, 2.67, 34.27], [0.01, 2.64, 31.85], [1.64, 0.43, 41.36], [0.01, 0.43, 39.08], [1.65, 0.43, 36.66], [0.01, 0.41, 34.27], [1.65, 0.41, 31.88]], "largest_force_eV_per_A": 0.019}, "notes_on_the_results": {"warnings": ["r²SCAN all but closes P's gap, so its edges are less sure.", "The Fermi level has reached r²SCAN's own conduction band, whose carriers hold it back, so the barriers are less sure. The edges are read just behind the relaxed atoms.", "A negative barrier's size isn't reliable, since the edges were corrected after the charge had settled, and the k-mesh misses the band's extremum. It means that there is little or no barrier, and that the other is about the gap."]}, "run_times": ["structure search with the learned potential PET-MAD and D3 (30 atoms): 51 s on 16 vCPUs (AMD EPYC).", "r²SCAN+rVV10 potentials and edges of a bulk crystal in our DFT code (4 atoms): 6 s on 16 vCPUs (AMD EPYC).", "HSE06 band edges of a bulk crystal in our DFT code (4 atoms): 7 s on 16 vCPUs (AMD EPYC).", "r²SCAN+rVV10 relaxation of a slab in our DFT code, 3 runs (10 to 30 atoms): 22 to 434 s each on 16 vCPUs (Intel Xeon).", "r²SCAN+rVV10 single point of a slab in our DFT code, 3 runs (10 to 30 atoms): 16 to 175 s each on 16 vCPUs (Intel Xeon)."]}